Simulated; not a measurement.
{"reaction": "Ru(CH3)Cp(CO)2 + BH3 → RuHCp(CO)2 + BH2CH3", "what": "Exchange of ligands in the gas: CH3 on Ru changes places with H on the B of BH3.", "abbreviations": {"Cp": "cyclopentadienyl, C5H5"}, "about": "One reaction of two uncharged molecules in the gas. The first is a precursor for atomic layer or chemical vapour deposition, a fragment of one or the product of its earlier exchanges, and the other a co-reactant, etchant, by-product or radical that it may meet. Such reactions run where doses overlap, and are only analogues of those on a surface. The reaction was listed by rule, so the same pair may react faster in another way, and its molecules may never have been made. Each is taken as a monomer, though some, such as BH3 and many of Al's, dimerise. Formulas show which atoms are joined, and no multiple bonds.", "method": {"program": "PySCF 2.15.1, in Gaussian basis sets with density fitting. Elements beyond Kr have scalar-relativistic core potentials, and lighter ones no relativity.", "search": "The learned potential OrbMol-v2 searched each molecule's shapes, conformers and spins. It sought the path from random guesses with the bonds half made, and by drawing the free molecules together, and followed each saddle down on both sides. Isomers of one complex are taken to interconvert freely.", "structures": "The lowest few forms of each molecule and the lowest path's saddles were relaxed in ωB97X-D3(BJ), in def2-TZVP with def2-SVP on C and H. So were that path's intermediates, and the reactants' complex and the deepest one where the potential binds them by over 34 kJ/mol, in one whole spin. That functional also gave the harmonic vibrations (by finite differences), the dipoles, the Mayer bond orders and the Hirshfeld charges, whose free atoms are spherical, spin-restricted Hartree–Fock ones.", "energies": "Single points on those structures in def2-TZVPD, with no counterpoise correction. ωB97M-V is the main method, and each molecule has the spin that is lowest in it. Open shells are unrestricted, and so is a singlet saddle, pair's complex or molecule with a partly filled d shell, where ωB97X-D3(BJ) finds that lower. Those states were tested for stability only in that functional, from which the others start. The d⁰ molecules of Cr, Ru and Os were tested too, unless a doubt says otherwise, but are taken as open shells only where all four functionals prefer that by 8 kJ/mol or more, since exact exchange favours it. Other singlet molecules are restricted and untested. r²SCAN has no exact exchange, and usually puts barriers too low. Spin–orbit coupling is left out, but for the levels of free O, OH and halogen atoms, which are from separate first-order PBE0 runs in our DFT code.", "thermal_terms": "Ideal gases at 1 bar, of rigid rotors with unscaled harmonic vibrations, each in one conformer. The entropy of modes under about 100 cm⁻¹ is damped by Grimme's formula. All the methods share these terms.", "rates": "Transition-state theory from the free reactants over each saddle, with Eckart's tunnelling. That is in series with their meeting, as hard spheres 5 Å across, and with the products' parting, by detailed balance with such a meeting (or for a single product, with its falling apart at kT/h). They're forward rates, in the limit of high pressure, with any complex in a steady state. An error of 10 kJ/mol changes one eightfold at 300 °C. The shared entropies' error can be tenfold too, and isn't in the spread."}, "known_errors": ["Against measurements on small molecules, ωB97M-V missed three of our five marks. Its reaction enthalpies are off by 7 kJ/mol on average (8%) in 27 cases with no transition metal, which passed, and by 20 (24%) in 14 with one, which missed. Its 16 rates of abstraction are off threefold on average, which passed. Its 12 other rates are off twentyfold, and their changes between like cases by 106%, which missed. The worst are its only two of transition metals: Ti(NMe2)4 with NH3 is ten million times too slow, for no known reason, and Fe(CO)4 with H2, which changes spin, 20,000 times too fast. Its 20 activation energies are off by 7 kJ/mol (42%), which missed. In that order CCSD(T), which lacks that Ti case, is off by 6%, 16%, elevenfold, eightfold and 21%. Four more cases have no calculated rate. Nearly all the rates are of silanes and germanes, and none is of Mo, W, Ru, Rh or Ir, nor of an exchange between centres, a silylation, an addition to an oxo or a transfer of O.", "In 47 random cases with a rate, most of them small, a separate search from other random starts gave one over ten times higher in 1 (2%), by 300,000 times, and over ten times lower in 2.", "DFT refines only the potential's lowest saddle for a stage, unless that fails. "], "molecules": {"Ru(CH3)Cp(CO)2": {"spin": "singlet", "reacting_bonds": ["Ru–C 2.12 Å, order 0.94"], "charges_e": ["Ru +0.33"], "dipole_D": 3.07, "symmetry_number": 1}, "BH3": {"spin": "singlet", "reacting_bonds": ["B–H 1.20 Å, order 0.98"], "charges_e": ["B +0.18"], "dipole_D": 0.0, "symmetry_number": 6}, "RuHCp(CO)2": {"spin": "singlet", "reacting_bonds": ["Ru–H 1.58 Å, order 0.82"], "charges_e": ["Ru +0.26"], "dipole_D": 3.16, "symmetry_number": 1}, "BH2CH3": {"spin": "singlet", "reacting_bonds": ["B–C 1.56 Å, order 1.16"], "charges_e": ["B +0.18"], "dipole_D": 0.71, "symmetry_number": 1}}, "reaction_enthalpy_at_298_K_kJ_mol": {"ωB97M-V": -85.7, "PW6B95-D3(BJ)": -84.3, "PBE0-D3(BJ)": -88.2, "r²SCAN-D4": -86.5, "range": "3.9 kJ/mol, 5% of their mean size", "signs": "agree"}, "of_which_zero_point_kJ_mol": 1.7, "reaction_entropy_at_298_K_J_mol_K": 26.8, "ωB97M-V_reaction_free_energy_at_1_bar_kJ_mol": {"100 °C": -95.7, "200 °C": -98.4, "300 °C": -101.0, "400 °C": -103.6}, "paths": [{"whole_spin": "singlet", "tries": 224, "path": "The lowest found. A lower one may exist.", "stages": [{"saddle_between": "the reactants' complex and the products' complex, by descents on the potential, whose saddle is like this one", "imaginary_mode_cm-1": "242i", "enthalpy_over_the_free_reactants_at_298_K_kJ_mol": {"ωB97M-V": 74.7, "PW6B95-D3(BJ)": 68.0, "PBE0-D3(BJ)": 68.8, "r²SCAN-D4": 73.5, "range": "6.7 kJ/mol, 9% of their mean size", "signs": "agree"}, "of_which_zero_point_kJ_mol": 10.3, "entropy_at_298_K_J_mol_K": -148.2, "parting": ["Ru–C 2.49 Å, order 0.36", "B–H 1.22 Å, order 0.81"], "forming": ["Ru–H 2.43 Å, order 0.10", "B–C 1.78 Å, order 0.75"], "other_bonds_between_the_two": ["Ru–B 2.73 Å, order 0.15"], "charge_on_the_first_reactants_atoms_e": 0.47, "structure_Å": "Ru 0.00 0.00 0.00; C -1.97 -1.13 -1.02; H -1.65 -1.86 -0.25; H -3.02 -1.43 -1.17; H -1.48 -1.37 -1.97; C -0.96 0.53 1.99; H -2.04 0.66 2.06; C -0.03 1.54 1.67; H -0.27 2.59 1.49; C 1.26 0.92 1.52; H 2.20 1.43 1.30; C 1.11 -0.47 1.84; H 1.92 -1.21 1.85; C -0.26 -0.73 2.09; H -0.71 -1.68 2.36; C 0.92 -1.35 -0.90; O 1.54 -2.19 -1.37; C 0.30 1.21 -1.44; O 0.52 1.97 -2.26; B -2.56 0.53 -0.77; H -1.86 1.49 -0.50; H -3.04 0.76 -1.86; H -3.40 0.43 0.11"}], "lowest_complexes_found": [{"what": "the products' complex", "enthalpy_over_the_free_reactants_at_298_K_kJ_mol": {"ωB97M-V": -110.5, "PW6B95-D3(BJ)": -112.8, "PBE0-D3(BJ)": -121.1, "r²SCAN-D4": -115.3, "range": "10.6 kJ/mol, 9% of their mean size", "signs": "agree"}, "entropy_at_298_K_J_mol_K": -138.4, "parting": ["Ru–C 3.72 Å, order 0.00", "B–H 1.51 Å, order 0.27"], "forming": ["Ru–H 1.63 Å, order 0.60", "B–C 1.60 Å, order 1.11"], "other_bonds_between_the_two": ["Ru–B 2.78 Å, order 0.17"], "charge_on_the_first_reactants_atoms_e": 0.26}]}], "rates": {"°C": [100, 200, 300, 400], "log10_rate_constant_cm3_per_molecule_and_s": {"ωB97M-V": [-24.6, -22.2, -20.7, -19.5], "PW6B95-D3(BJ)": [-23.7, -21.5, -20.1, -19.0], "PBE0-D3(BJ)": [-23.8, -21.6, -20.1, -19.1], "r²SCAN-D4": [-24.4, -22.1, -20.6, -19.5], "range": [0.9, 0.7, 0.6, 0.5]}, "ωB97M-V_log10_chance_per_collision": [-15.4, -13.1, -11.6, -10.5], "ωB97M-V_limited_at_300_°C_by": "a saddle", "ωB97M-V_tunnelling_factor_at_the_highest_saddle": [1.0, 1.0, 1.0, 1.0]}, "run_times": ["search over shapes, conformers and spins, with the learned potential OrbMol-v2, 4 runs (4 to 19 atoms): 12 to 166 s each on 4 vCPUs (AMD EPYC, Intel Xeon).", "ωB97X-D3(BJ) relaxations and vibrations, and single points in four functionals, in PySCF, 2 runs (16 to 19 atoms): 1,424 to 2,860 s each on 8 vCPUs (AMD EPYC).", "ωB97X-D3(BJ) relaxations and vibrations, and single points in four functionals, in PySCF, 2 runs (4 to 7 atoms): 14 to 70 s each on 4 vCPUs (AMD EPYC, Intel Xeon).", "search for a reaction's path, with the learned potential OrbMol-v2, 2 runs (23 atoms): 1,580 to 1,644 s each on 16 vCPUs (AMD EPYC).", "ωB97X-D3(BJ) saddle search and vibrations, and single points in four functionals, in PySCF (23 atoms): 1,897 s on 16 vCPUs (AMD EPYC).", "ωB97X-D3(BJ) relaxation of a complex, its vibrations, and single points in four functionals, in PySCF (23 atoms): 2,180 s on 16 vCPUs (AMD EPYC)."]}